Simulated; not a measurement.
{"series": "Zn clusters on Ru(0001), with a full layer of H in fcc hollows", "what_changes": "the number of atoms", "about": "These values are gathered from the members' own records, and the series may have further members that aren't given here. A pair of members is compared in the methods that have both. The methods disagree on it if two put it in opposite orders, each by more than any stated margin, and it's otherwise too close to tell if one is within that margin. Signs are counted likewise. A percentage is null where the mean size is within the margin. Agreement between methods doesn't show that they're right.", "quantities": [{"quantity": "heaped less flat, for the whole cluster (positive if flat is lower), in eV", "methods_and_checks": ["Slab DFT in our DFT code, on the lowest flat and heaped clusters that a search with learned potentials and DFT found. Each semilocal method relaxed those, and any hybrid's or VASP's values are single points. A positive binding is a gain. One that breaks or much stretches a bond of the slab counts as reacted, and is used only where no other was found, or where most clusters react. A cluster is heaped if an atom sits on top of others, or stands over 1.2 Å above one and clearly further from the slab, so an upright one counts. Any other is called flat, and can be tilted, puckered or even three-dimensional. Either may be a saddle. This method missed our own marks against measurements. In r²SCAN+rVV10, dimers' binding on metals had a median error of 47% (0.09 eV; always guessing the measured median gives 34%), too strong in 6 of 14, with the right sign in 10 of 11 changes over 0.1 eV. Lone atoms' binding, nearly all on metals, had a median error of 26% (0.53 eV; always guessing the measured median gives 15%), too strong in 21 of 26, with the right sign in 48 of 62 changes over 0.1 eV. Whether the flat cluster of six is the lower gave the observed wetting in 50 of 59 pairs, and wrongly said 'wets' in 9 and 'does not wet' in 0, while guessing that metals alone are wetted gets 50. No nitride, silica or passivated face was among these. The search can miss a form's lowest cluster, and the slab, its mesh or a sheet's cell can be too small. A search of twice the effort from another seed, on 25 random pairs whose surface mostly stays intact, ended over 0.1 eV lower for 8 of 129 structures and as much higher for 1 (by at most 1.2 eV, or 11% of that one's binding against free atoms). It found 6 forms that the first hadn't, and missed 3. With a denser mesh (and a metal one layer thicker) or a wider sheet, the binding per atom of 12 clusters of four against free atoms moved by at most 0.09 eV (2%). Heaped less flat moved by at most 0.11 eV (10% of its mean size), but for one case whose new search missed the lowest heap, by 2.0 eV."], "members": [{"member": "2 atoms", "note": "Its own record lists doubts.", "r²SCAN+rVV10": 0.52, "RPBE": 0.02}, {"member": "3 atoms", "note": "Its own record lists doubts.", "r²SCAN+rVV10": 0.45, "RPBE": -0.07, "PBEsol": 0.62}, {"member": "4 atoms", "note": "Its own record lists doubts.", "r²SCAN+rVV10": 0.38, "RPBE": 0.03, "PBEsol": 0.46}, {"member": "5 atoms", "note": "Its own record lists doubts.", "r²SCAN+rVV10": 0.26, "RPBE": -0.03, "PBEsol": 0.4}, {"member": "6 atoms", "note": "Its own record lists doubts.", "r²SCAN+rVV10": 0.28, "RPBE": 0.06, "PBEsol": 0.43}], "agreement": {"margin": 0.05, "all methods": {"on_each_member's_sign": {"agree": 1, "disagree": 1, "too_close_to_tell": 3}, "on_each_pair's_order": {"agree": 2, "disagree": 2, "too_close_to_tell": 6}}, "RPBE against r²SCAN+rVV10": {"on_each_member's_sign": {"agree": 1, "disagree": 1, "too_close_to_tell": 3}, "on_each_pair's_order": {"agree": 2, "disagree": 2, "too_close_to_tell": 6}, "mean_difference": -0.376, "mean_absolute_difference_as_percent_of_the_mean_size": 99.5, "mean_absolute_difference_in_changes_between_members_as_percent_of_their_mean_size": 117.4}, "PBEsol against r²SCAN+rVV10": {"on_each_member's_sign": {"agree": 4, "disagree": 0}, "on_each_pair's_order": {"agree": 4, "disagree": 0, "too_close_to_tell": 2}, "mean_difference": 0.135, "mean_absolute_difference_as_percent_of_the_mean_size": 39.4, "mean_absolute_difference_in_changes_between_members_as_percent_of_their_mean_size": 41.8}}}, {"quantity": "binding of the last atom, against a lone adatom, in eV", "methods_and_checks": ["Slab DFT in our DFT code, on the lowest flat and heaped clusters that a search with learned potentials and DFT found. Each semilocal method relaxed those, and any hybrid's or VASP's values are single points. A positive binding is a gain. One that breaks or much stretches a bond of the slab counts as reacted, and is used only where no other was found, or where most clusters react. A cluster is heaped if an atom sits on top of others, or stands over 1.2 Å above one and clearly further from the slab, so an upright one counts. Any other is called flat, and can be tilted, puckered or even three-dimensional. Either may be a saddle. This method missed our own marks against measurements. In r²SCAN+rVV10, dimers' binding on metals had a median error of 47% (0.09 eV; always guessing the measured median gives 34%), too strong in 6 of 14, with the right sign in 10 of 11 changes over 0.1 eV. Lone atoms' binding, nearly all on metals, had a median error of 26% (0.53 eV; always guessing the measured median gives 15%), too strong in 21 of 26, with the right sign in 48 of 62 changes over 0.1 eV. Whether the flat cluster of six is the lower gave the observed wetting in 50 of 59 pairs, and wrongly said 'wets' in 9 and 'does not wet' in 0, while guessing that metals alone are wetted gets 50. No nitride, silica or passivated face was among these. The search can miss a form's lowest cluster, and the slab, its mesh or a sheet's cell can be too small. A search of twice the effort from another seed, on 25 random pairs whose surface mostly stays intact, ended over 0.1 eV lower for 8 of 129 structures and as much higher for 1 (by at most 1.2 eV, or 11% of that one's binding against free atoms). It found 6 forms that the first hadn't, and missed 3. With a denser mesh (and a metal one layer thicker) or a wider sheet, the binding per atom of 12 clusters of four against free atoms moved by at most 0.09 eV (2%). Heaped less flat moved by at most 0.11 eV (10% of its mean size), but for one case whose new search missed the lowest heap, by 2.0 eV."], "members": [{"member": "2 atoms", "note": "Its own record lists doubts.", "r²SCAN+rVV10": 0.69}, {"member": "3 atoms", "note": "Its own record lists doubts.", "r²SCAN+rVV10": 0.74}, {"member": "4 atoms", "note": "Its own record lists doubts.", "r²SCAN+rVV10": 0.6, "PBEsol": 0.53}, {"member": "5 atoms", "note": "Its own record lists doubts.", "r²SCAN+rVV10": 0.69, "PBEsol": 0.67}, {"member": "6 atoms", "note": "Its own record lists doubts.", "r²SCAN+rVV10": 0.7, "PBEsol": 0.68}], "agreement": {"margin": 0.05, "PBEsol against r²SCAN+rVV10": {"on_each_member's_sign": {"agree": 3, "disagree": 0}, "on_each_pair's_order": {"agree": 2, "disagree": 0, "too_close_to_tell": 1}, "mean_difference": -0.0367, "mean_absolute_difference_as_percent_of_the_mean_size": 5.5, "mean_absolute_difference_in_changes_between_members_as_percent_of_their_mean_size": 50.0}}}, {"quantity": "energy per atom over the bulk metal, in eV", "methods_and_checks": ["Slab DFT in our DFT code, on the lowest flat and heaped clusters that a search with learned potentials and DFT found. Each semilocal method relaxed those, and any hybrid's or VASP's values are single points. A positive binding is a gain. One that breaks or much stretches a bond of the slab counts as reacted, and is used only where no other was found, or where most clusters react. A cluster is heaped if an atom sits on top of others, or stands over 1.2 Å above one and clearly further from the slab, so an upright one counts. Any other is called flat, and can be tilted, puckered or even three-dimensional. Either may be a saddle. This method missed our own marks against measurements. In r²SCAN+rVV10, dimers' binding on metals had a median error of 47% (0.09 eV; always guessing the measured median gives 34%), too strong in 6 of 14, with the right sign in 10 of 11 changes over 0.1 eV. Lone atoms' binding, nearly all on metals, had a median error of 26% (0.53 eV; always guessing the measured median gives 15%), too strong in 21 of 26, with the right sign in 48 of 62 changes over 0.1 eV. Whether the flat cluster of six is the lower gave the observed wetting in 50 of 59 pairs, and wrongly said 'wets' in 9 and 'does not wet' in 0, while guessing that metals alone are wetted gets 50. No nitride, silica or passivated face was among these. The search can miss a form's lowest cluster, and the slab, its mesh or a sheet's cell can be too small. A search of twice the effort from another seed, on 25 random pairs whose surface mostly stays intact, ended over 0.1 eV lower for 8 of 129 structures and as much higher for 1 (by at most 1.2 eV, or 11% of that one's binding against free atoms). It found 6 forms that the first hadn't, and missed 3. With a denser mesh (and a metal one layer thicker) or a wider sheet, the binding per atom of 12 clusters of four against free atoms moved by at most 0.09 eV (2%). Heaped less flat moved by at most 0.11 eV (10% of its mean size), but for one case whose new search missed the lowest heap, by 2.0 eV."], "members": [{"member": "2 atoms", "note": "Its own record lists doubts.", "r²SCAN+rVV10": 0.64, "RPBE": 0.55}, {"member": "3 atoms", "note": "Its own record lists doubts.", "r²SCAN+rVV10": 0.51, "RPBE": 0.47, "PBEsol": 0.44}, {"member": "4 atoms", "note": "Its own record lists doubts.", "r²SCAN+rVV10": 0.47, "RPBE": 0.46, "PBEsol": 0.42}, {"member": "5 atoms", "note": "Its own record lists doubts.", "r²SCAN+rVV10": 0.44, "RPBE": 0.42, "PBEsol": 0.39}, {"member": "6 atoms", "note": "Its own record lists doubts.", "r²SCAN+rVV10": 0.41, "RPBE": 0.41, "PBEsol": 0.36}], "agreement": {"margin": 0.04, "all methods": {"on_each_member's_sign": {"agree": 5, "disagree": 0}, "on_each_pair's_order": {"agree": 7, "disagree": 0, "too_close_to_tell": 3}}, "RPBE against r²SCAN+rVV10": {"on_each_member's_sign": {"agree": 5, "disagree": 0}, "on_each_pair's_order": {"agree": 7, "disagree": 0, "too_close_to_tell": 3}, "mean_difference": -0.032, "mean_absolute_difference_as_percent_of_the_mean_size": 6.5, "mean_absolute_difference_in_changes_between_members_as_percent_of_their_mean_size": 39.6}, "PBEsol against r²SCAN+rVV10": {"on_each_member's_sign": {"agree": 4, "disagree": 0}, "on_each_pair's_order": {"agree": 3, "disagree": 0, "too_close_to_tell": 3}, "mean_difference": -0.055, "mean_absolute_difference_as_percent_of_the_mean_size": 12.0, "mean_absolute_difference_in_changes_between_members_as_percent_of_their_mean_size": 18.2}}}]}